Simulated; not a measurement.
{"material": "C2/c Nb₂O₅(111) on Ibam Ba₂ZnSb₂(010)", "family": "junctions of semiconductors and insulators", "design": {"substrate": "Ba2ZnSb2", "film": "Nb2O5", "fit": 1}, "method": "One abrupt interface between two stoichiometric slabs in vacuum, at 0 K, with the film strained to the substrate. Indices are on the axes of each space group's standard setting. Each crystal was relaxed beforehand in r²SCAN+rVV10 in VASP. The learned potential PET-MAD ranked its faces and endings, and with D3 chose the arrangement, and but for magnetic metals and some other magnets set the film's thinning and inner displacements and each slab's far face, which DFT holds as they are. r²SCAN+rVV10 in our DFT code (PAW, 480 eV, dipole correction) relaxed up to 6 Å on each side of the interface, and the same atoms of each slab alone, for up to three pairs of endings. The values are those of the pair with the highest work of separation less the cost of its two cuts, which is the potential's less what the bare slabs gain in DFT. Band edges are those of the unstrained bulk crystals in HSE06, plus any spin–orbit shift from r²SCAN in VASP, lined up by the atoms' potentials in each slab's middle, and followed to the interface along any field there.", "check_against_measurements": {"summary": "The valence offsets were compared with published measurements on 103 pairs, whatever face was measured, and the conduction offsets on 40, many of them derived from measured gaps. They were 0.91 and 0.93 eV off (root mean square). Half of the valence offsets were within 0.38 eV, but 19 missed by over 1 eV, and the worst by 3.9 eV. Sorted afterwards, those with a face that is said to be made neutral by a partly filled plane, or with a warning of a field, did no better than predicting no change, and those with a gap of over 6 eV were about 1.2 eV off. The work and the dipole are unchecked. About a fifth of the library was added after this comparison: most of its magnets, ordered alloys and semimetals, every crystal of over 24 atoms, and those with Pr, Nd or a noble gas.", "properties": {"valence offset": {"bar": "missed, with a mean error in a change of 0.92 eV, against a bar of 0.35 and 1.76 for predicting no change", "least_change_taken_as_resolved": "0.95 eV"}, "conduction offset": {"bar": "missed, with a mean error in a change of 0.70 eV, against a bar of 0.35 and 1.42 for predicting no change", "least_change_taken_as_resolved": "0.95 eV"}}}, "known_limit": "Our DFT code often warns that a k-mesh, which is shifted off Γ, lacks the crystal's symmetry. For 107 bulk crystals with that warning, the HSE06 gaps were within 0.1 eV of VASP's. Its effect on the slabs is untested.", "warnings": ["Nothing tests how far the two crystals would react in time, or whether this interface could be grown. Other faces, endings or oxygen contents can give very different values."], "caution": "Some of these results are doubtful; see the notes after them.", "substrate": {"formula": "Ba2ZnSb2", "space_group": "Ibam", "lattice_lengths_A": [7.205, 14.174, 6.968], "face": "(010)", "cells_in_the_ending": 1, "outer_planes_before_relaxing": "Ba₂, Sb₂ at 0.4 Å, Zn₂ at 1.9 Å", "on_the_relaxed_bare_face": "each element's outermost atom lies at a depth of 0.0 Å for Ba, 0.3 Å for Sb and 1.9 Å for Zn", "hse06_gap_eV": 0.62, "r2scan_rvv10_gap_without_spin_orbit_coupling_eV": 0.56, "spin_orbit_coupling_included": true, "bare_ionisation_energy_eV": 3.01, "bare_electron_affinity_eV": 2.4}, "film": {"formula": "Nb2O5", "space_group": "C2/c", "lattice_lengths_A": [12.77, 4.868, 5.545], "face": "(111)", "cells_in_the_ending": 1, "outer_planes_before_relaxing": "O₂, O₂ at 0.7 Å, Nb₂ at 0.9 Å, O₂ at 1.3 Å", "on_the_relaxed_bare_face": "each element's outermost atom lies at a depth of 0.0 Å for O and 0.8 Å for Nb", "note": "The lattice lengths are the unstrained crystal's, and the bare levels the strained film's.", "hse06_gap_eV": 4.11, "r2scan_rvv10_gap_without_spin_orbit_coupling_eV": 3.09, "spin_orbit_coupling_included": true, "bare_ionisation_energy_eV": 8.42, "bare_electron_affinity_eV": 4.31}, "fit": "1 cell of Nb₂O₅(111) on 1 of Ba₂ZnSb₂(010), with [1-10] along [001], in 50.2 Å² and 124 atoms; the film is strained by +3.3% and −3.5% in the plane and −0.5% along its normal", "values": {"valence_offset_eV": -3.78, "conduction_offset_eV": -0.29, "work_of_separation_J_per_m2": 0.94, "shortest_distance_across_A": 2.59, "interface_dipole_eV": 1.63, "alignment": "staggered (type II), with the lower conduction edge in Nb₂O₅ and the higher valence edge in Ba₂ZnSb₂"}, "standard_errors": {"valence_offset_eV": 0.2, "conduction_offset_eV": 0.2, "interface_dipole_eV": 0.2}, "definitions": {"valence_offset_eV": "The film's valence edge less the substrate's.", "conduction_offset_eV": "The film's conduction edge less the substrate's.", "work_of_separation_J_per_m2": "The energy to part the interface into two relaxed slabs, with the film still strained.", "shortest_distance_across_A": "The shortest distance between an atom of the substrate and one of the film.", "interface_dipole_eV": "How far joining raises the film's levels against the substrate's, from where a common vacuum level puts them.", "standard_errors": "Rough allowances for tied endings, a field in a slab, charge in r²SCAN's bands or a semimetal's gap on the k-mesh. They aren't statistical, and leave out the method's own error."}, "search": ["the learned potential PET-MAD, with D3's dispersion, relaxed 32 placings, and has a work of separation of 1.14 J/m² for this one", "Ba₂ZnSb₂ ends, before relaxing and in one cell of its face, in Ba₂, Sb₂ at 0.4 Å, Zn₂ at 1.9 Å", "Nb₂O₅ ends, before relaxing and in one cell of its face, in O₂, O₂ at 0.7 Å, Nb₂ at 0.9 Å, O₂ at 1.3 Å"], "other_endings": [], "bonding": "shortest distance across 2.59 Å (O–Ba, the film's atom first); contacts within 1.17 times their covalent radii and 0.7 Å of both atoms' shortest: O–Ba 12.0 per nm² at 2.59–3.26 Å, Nb–Sb 2.0 per nm² at 3.00 Å", "structure": {"cell_A": [[6.968, 0.0, 0.0], [0.0, 7.205, 0.0], [0.0, 0.0, 60.48]], "symbols": "Ba Ba Sb Sb Zn Zn Sb Sb Ba Ba Ba Ba Sb Sb Zn Zn Sb Sb Ba Ba Ba Ba Sb Sb Zn Zn Sb Sb Ba Ba Ba Ba Sb Sb Zn Zn Sb Sb Ba Ba O O O O Nb Nb O O Nb Nb O O O O O O O O Nb Nb O O Nb Nb O O O O O O O O Nb Nb O O Nb Nb O O O O O O O O Nb Nb O O Nb Nb O O O O O O O O Nb Nb O O Nb Nb O O O O O O O O Nb Nb O O Nb Nb O O O O", "substrate_atoms": 40, "positions_from_the_learned_potential_A": [[0.0, 5.69, 7.14], [3.49, 1.53, 7.14], [3.49, 5.1, 7.48], [0.0, 2.13, 7.48], [1.75, 3.61, 9.05], [5.23, 3.61, 9.06], [3.49, 2.13, 10.57], [0.01, 5.09, 10.57], [0.01, 1.45, 10.98], [3.49, 5.76, 10.99], [3.48, 2.14, 14.15], [0.0, 5.07, 14.15], [0.0, 1.48, 14.53], [3.48, 5.73, 14.53], [5.23, 0.0, 16.09], [1.74, 0.0, 16.09], [0.0, 5.73, 17.66], [3.48, 1.48, 17.66], [3.48, 5.07, 18.03], [6.97, 2.14, 18.03], [0.0, 5.74, 21.24], [3.48, 1.46, 21.24], [3.48, 5.08, 21.61], [0.0, 2.12, 21.61], [1.74, 3.6, 23.18], [5.23, 3.6, 23.18], [3.48, 2.12, 24.75], [0.0, 5.08, 24.75], [6.97, 1.46, 25.12], [3.48, 5.74, 25.12], [3.48, 2.14, 28.36], [6.96, 5.0, 28.29], [0.02, 1.44, 28.66], [3.46, 5.72, 28.66], [5.23, 7.15, 30.23], [1.72, 7.12, 30.26], [6.89, 5.67, 31.66], [3.55, 1.43, 31.75], [3.27, 5.06, 32.5], [0.09, 2.02, 32.43], [6.65, 1.65, 53.34], [2.79, 1.11, 53.18], [1.52, 3.8, 52.75], [4.6, 3.5, 52.55], [6.63, 3.44, 52.5], [6.5, 0.07, 52.28], [6.38, 5.53, 52.86], [3.21, 5.86, 51.95], [3.09, 4.07, 51.63], [3.01, 0.6, 51.56], [4.99, 0.54, 51.36], [1.02, 0.02, 51.17], [6.78, 2.93, 50.82], [2.49, 2.31, 50.63], [1.6, 4.71, 50.02], [4.25, 4.15, 49.88], [3.08, 6.94, 49.38], [6.12, 6.32, 49.15], [1.11, 6.33, 49.08], [1.2, 2.87, 49.06], [0.86, 1.12, 48.76], [4.88, 1.71, 48.61], [4.64, 7.14, 48.25], [4.72, 3.66, 48.2], [6.64, 3.67, 48.21], [2.68, 3.02, 47.86], [1.51, 5.83, 47.43], [4.13, 5.31, 47.29], [3.25, 0.51, 46.7], [5.87, 7.19, 46.57], [4.71, 2.8, 46.13], [0.75, 2.17, 45.84], [2.69, 2.16, 45.82], [2.74, 5.86, 45.75], [2.49, 4.12, 45.38], [6.49, 4.75, 45.32], [6.24, 3.01, 44.95], [6.29, 6.71, 44.88], [1.26, 6.7, 44.87], [4.28, 6.08, 44.57], [3.11, 1.68, 44.14], [5.73, 1.16, 44.0], [4.85, 3.56, 43.41], [0.5, 3.05, 43.28], [6.31, 5.85, 42.85], [2.35, 5.23, 42.55], [4.3, 5.21, 42.53], [4.35, 1.71, 42.46], [4.09, 7.17, 42.1], [1.12, 0.6, 42.03], [0.88, 6.06, 41.67], [0.92, 2.56, 41.59], [2.86, 2.55, 41.58], [5.88, 1.93, 41.28], [4.71, 4.74, 40.85], [0.37, 4.22, 40.71], [6.45, 6.62, 40.12], [2.1, 6.1, 39.99], [0.94, 1.7, 39.56], [3.97, 0.96, 39.2], [5.88, 1.06, 39.27], [5.95, 4.73, 39.24], [5.69, 3.01, 38.85], [2.79, 3.6, 38.72], [2.44, 1.85, 38.38], [2.43, 5.57, 38.34], [4.49, 5.44, 37.88], [0.55, 4.97, 38.09], [6.31, 0.58, 37.55], [1.97, 0.0, 37.42], [1.19, 2.4, 36.8], [3.78, 1.77, 36.63], [2.53, 4.76, 36.36], [5.89, 3.82, 36.21], [0.75, 4.08, 35.84], [0.5, 0.6, 35.9], [0.29, 6.01, 35.53], [4.3, 6.39, 34.87], [4.37, 4.86, 35.87], [3.95, 1.45, 34.89], [6.01, 1.28, 34.83], [2.06, 0.92, 34.75], [1.08, 3.66, 34.14], [4.0, 3.44, 34.54]], "relaxed_positions_A": [[0.0, 5.69, 7.14], [3.49, 1.53, 7.14], [3.49, 5.1, 7.48], [0.0, 2.13, 7.48], [1.75, 3.61, 9.05], [5.23, 3.61, 9.06], [3.49, 2.13, 10.57], [0.01, 5.09, 10.57], [0.01, 1.45, 10.98], [3.49, 5.76, 10.99], [3.48, 2.14, 14.15], [0.0, 5.07, 14.15], [0.0, 1.48, 14.53], [3.48, 5.73, 14.53], [5.23, 0.0, 16.09], [1.74, 0.0, 16.09], [0.0, 5.73, 17.66], [3.48, 1.48, 17.66], [3.48, 5.07, 18.03], [6.97, 2.14, 18.03], [0.0, 5.74, 21.24], [3.48, 1.46, 21.24], [3.48, 5.08, 21.61], [0.0, 2.12, 21.61], [1.74, 3.6, 23.18], [5.23, 3.6, 23.18], [3.48, 2.12, 24.75], [0.0, 5.08, 24.75], [6.97, 1.46, 25.12], [3.48, 5.74, 25.12], [3.47, 2.13, 28.37], [6.95, 5.04, 28.3], [-0.01, 1.51, 28.71], [3.45, 5.74, 28.72], [5.26, 7.15, 30.25], [1.66, 7.15, 30.25], [6.89, 5.71, 31.73], [3.56, 1.47, 31.83], [3.32, 5.09, 32.33], [0.08, 2.07, 32.37], [6.66, 1.62, 53.3], [2.8, 1.08, 53.14], [1.54, 3.77, 52.71], [4.62, 3.47, 52.51], [6.64, 3.41, 52.46], [6.51, 0.04, 52.24], [6.39, 5.5, 52.83], [3.22, 5.83, 51.91], [3.11, 4.04, 51.59], [3.03, 0.56, 51.52], [5.0, 0.51, 51.33], [1.04, -0.01, 51.13], [6.8, 2.9, 50.78], [2.51, 2.27, 50.59], [1.61, 4.67, 49.98], [4.27, 4.11, 49.84], [3.1, 6.9, 49.34], [6.14, 6.29, 49.11], [1.13, 6.29, 49.04], [1.22, 2.83, 49.02], [0.87, 1.08, 48.72], [4.89, 1.68, 48.57], [4.65, 7.11, 48.22], [4.73, 3.62, 48.17], [6.65, 3.63, 48.17], [2.69, 2.99, 47.82], [1.53, 5.8, 47.39], [4.15, 5.28, 47.25], [3.26, 0.47, 46.66], [5.88, 7.16, 46.53], [4.72, 2.76, 46.09], [0.77, 2.14, 45.8], [2.71, 2.12, 45.78], [2.76, 5.83, 45.71], [2.51, 4.09, 45.35], [6.51, 4.72, 45.28], [6.26, 2.97, 44.91], [6.31, 6.68, 44.84], [1.28, 6.66, 44.83], [4.29, 6.04, 44.53], [3.13, 1.65, 44.1], [5.75, 1.13, 43.96], [4.86, 3.53, 43.37], [0.52, 3.01, 43.24], [6.32, 5.82, 42.81], [2.37, 5.2, 42.51], [4.31, 5.18, 42.49], [4.36, 1.68, 42.42], [4.11, 7.14, 42.06], [1.14, 0.57, 41.99], [0.89, 6.03, 41.63], [0.94, 2.53, 41.55], [2.88, 2.51, 41.54], [5.89, 1.9, 41.24], [4.73, 4.7, 40.81], [0.38, 4.18, 40.67], [6.46, 6.59, 40.09], [2.12, 6.07, 39.95], [0.96, 1.67, 39.52], [3.97, 0.95, 39.14], [5.9, 1.03, 39.21], [5.99, 4.73, 39.12], [5.69, 2.98, 38.84], [2.79, 3.58, 38.69], [2.47, 1.85, 38.28], [2.53, 5.59, 38.3], [4.52, 5.46, 37.94], [0.58, 4.94, 38.05], [6.3, 0.56, 37.51], [1.97, -0.03, 37.37], [1.15, 2.36, 36.78], [3.7, 1.84, 36.51], [2.57, 4.73, 36.34], [5.88, 3.81, 36.27], [0.76, 4.07, 35.86], [0.5, 0.56, 35.81], [0.22, 5.97, 35.52], [4.27, 6.46, 34.85], [4.38, 4.79, 35.71], [3.97, 1.3, 34.79], [6.0, 1.29, 34.8], [2.01, 0.85, 34.7], [1.07, 3.64, 34.18], [4.06, 3.5, 34.43]], "largest_force_eV_per_A": 0.041}, "notes_on_the_results": {"warnings": ["In r²SCAN's narrower gaps the two crystals' bands overlap, so charge that passes between them may make the offsets too small."]}, "run_times": ["structure search with the learned potential PET-MAD and D3 (124 atoms): 373 s on 16 vCPUs (AMD EPYC).", "r²SCAN+rVV10 potentials and edges of a bulk crystal in our DFT code, 2 runs (10 to 14 atoms): 8 to 10 s each on 16 vCPUs (AMD EPYC, Intel Xeon).", "HSE06 band edges of a bulk crystal in our DFT code, 2 runs (10 to 14 atoms): 19 to 20 s each on 16 vCPUs (AMD EPYC, Intel Xeon).", "r²SCAN+rVV10 relaxation of a slab in our DFT code, 3 runs (40 to 124 atoms): 55 to 571 s each on 16 vCPUs (Intel Xeon).", "r²SCAN+rVV10 single point of a slab in our DFT code, 3 runs (40 to 124 atoms): 48 to 353 s each on 16 vCPUs (Intel Xeon)."]}